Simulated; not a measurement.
{"subject": "Segregation of H to the Σ11 (113)[1-10] symmetric tilt boundary of Ir (fcc)", "series": ["Guests at the Σ11 (113)[1-10] symmetric tilt boundary of Ir (fcc), in which the guest changes", "H at the grain boundaries of Ir (fcc), in which the boundary changes", "H at the Σ11 (113)[1-10] symmetric tilt boundary of fcc metals, in which the host changes"], "method": "Plane-wave PAW r²SCAN, at a cutoff of 570 eV, with no spin–orbit coupling, zero-point energy or entropy. The periodic cell has 154 sites and one guest for every 0.86 nm² of the boundary, 9.0 Å from its images. Its size is fixed, and its second boundary, whose atoms are held, is 12.9 Å away. The learned potential PET-MAD proposed forms at the boundary from 46 starts. r²SCAN relaxed 7 of those forms, mostly the likeliest to be lowest. The perfect crystal, in a cell of 108 sites, was searched likewise. The starts had the guest both on sites and in holes, and an atom that it replaces goes to the perfect crystal. A guest beside a vacancy wasn't tried, and a large one may lie lower there. Relaxations ran to 0.015 eV/Å, looser than the program's default, on 4 k-points with a Gaussian smearing of 0.25 eV. Each energy is a single point on 28 k-points, at a smearing of 0.15 eV, with a search for lower electronic states, extrapolated to no smearing. In those the program solves a few k-points and interpolates to the rest, which isn't its default, and the search's trials take a coarser mesh. The other cells' meshes are about as dense. The other methods are such single points on r²SCAN's lowest structures, scaled to their own volume of Ir: PBEsol (480 eV, lengths × 0.9959) and RPBE (480 eV, lengths × 1.011). Neighbours are an element's atoms up to 1.25 times as far as its nearest. A segregation energy is a form's energy less that of the guest's lowest form in the perfect crystal, so a negative one means that the boundary binds it. Whether the guest would dissolve or precipitate isn't tested.", "known_errors": "In our tests on 14 cases in metals, twice the area moved the lowest segregation energy by 0.04 eV on average (6% of the mean size, and at most 0.20 eV), and the change in the work of separation by 0.05 eV on average (5% of the mean size, and at most 0.39 eV). Harder searches on other potentials found a form over 0.05 eV lower, in the bulk or at the boundary, in none of 40 random cases, and on the faces in 1 of 40.", "lab_check": "This sort missed its lab check, of segregation energies in metals. Differences between guests' enthalpies in one metal were off by 0.43 eV, or 139% of their measured size. The median of three of our higher-energy boundaries stood for a polycrystal. Ours is the lowest site's energy at 0 K, while a measurement is made hot, and averages over many sites.", "clean_boundary": {"method": "r²SCAN", "crystal": "fcc", "sigma": 11, "disorientation_deg": 50.48, "energy_J_m2": 0.605, "excess_volume_A": 0.13, "work_of_separation_J_m2": 5.66, "roomiest_hole_radius_A": 2.08, "roomiest_hole_radius_in_the_bulk_A": 1.92, "repeat_in_coincidence_cells": 1, "found_by": "A search of 2,755 trials on interatomic potentials, ranked by the learned PET-MAD, varied the grains' slide, the boundary's number of atoms and its repeat, at the crystal's composition. r²SCAN relaxed the lowest candidates, and this is the lowest of those that ended soundly, or the simplest that ties with it."}, "in_the_perfect_crystal": [{"form": "interstitial", "r²SCAN": {"nearest_site_of_the_clean_cell_A": 1.92, "guest_to_neighbours_A": {"Ir": [1.96, 1.96, 1.97, 1.97, 1.97, 1.97]}, "guest_Voronoi_volume_A3": 7.6, "largest_move_of_the_host_A": 0.05, "guest_Bader_charge_e": -0.02}}, {"form": "interstitial", "r²SCAN": {"nearest_site_of_the_clean_cell_A": 1.66, "guest_to_neighbours_A": {"Ir": [1.77, 1.77, 1.77, 1.77]}, "guest_Voronoi_volume_A3": 8.7, "largest_move_of_the_host_A": 0.1, "guest_Bader_charge_e": -0.19, "above_the_lowest_eV": 0.16}}], "at_the_boundary": [{"form": "interstitial, on the plane", "such_places_per_nm2": 16.32, "r²SCAN": {"nearest_site_of_the_clean_cell_A": 1.68, "guest_to_neighbours_A": {"Ir": [1.76, 1.79, 1.79]}, "guest_Voronoi_volume_A3": 9.2, "largest_move_of_the_host_A": 0.09, "guest_Bader_charge_e": -0.08, "segregation_energy_eV": -0.43}}, {"form": "interstitial, 0.3 Å from the plane", "such_places_per_nm2": 16.32, "r²SCAN": {"nearest_site_of_the_clean_cell_A": 1.74, "guest_to_neighbours_A": {"Ir": [1.78, 1.78, 2.13, 2.22]}, "guest_Voronoi_volume_A3": 8.8, "largest_move_of_the_host_A": 0.06, "guest_Bader_charge_e": -0.02, "segregation_energy_eV": -0.36}}, {"form": "interstitial, on the plane", "such_places_per_nm2": 8.16, "r²SCAN": {"nearest_site_of_the_clean_cell_A": 1.87, "guest_to_neighbours_A": {"Ir": [1.9, 1.91, 1.91, 1.92, 2.27]}, "guest_Voronoi_volume_A3": 8.7, "largest_move_of_the_host_A": 0.06, "guest_Bader_charge_e": -0.04, "segregation_energy_eV": -0.34}}, {"form": "interstitial, 1.5 Å from the plane", "such_places_per_nm2": 16.32, "r²SCAN": {"nearest_site_of_the_clean_cell_A": 1.72, "guest_to_neighbours_A": {"Ir": [1.81, 1.86, 1.87, 2.1, 2.11, 2.24]}, "guest_Voronoi_volume_A3": 7.9, "largest_move_of_the_host_A": 0.09, "guest_Bader_charge_e": -0.06, "segregation_energy_eV": -0.05}}, {"form": "interstitial, 4.0 Å from the plane", "such_places_per_nm2": 16.32, "r²SCAN": {"nearest_site_of_the_clean_cell_A": 1.82, "guest_to_neighbours_A": {"Ir": [1.88, 1.91, 1.92, 2.01, 2.02, 2.11]}, "guest_Voronoi_volume_A3": 7.7, "largest_move_of_the_host_A": 0.06, "guest_Bader_charge_e": -0.03, "segregation_energy_eV": -0.02}}, {"form": "interstitial, 3.0 Å from the plane", "such_places_per_nm2": 16.32, "r²SCAN": {"nearest_site_of_the_clean_cell_A": 1.82, "guest_to_neighbours_A": {"Ir": [1.87, 1.96, 1.97, 1.99, 1.99, 2.01]}, "guest_Voronoi_volume_A3": 7.6, "largest_move_of_the_host_A": 0.05, "guest_Bader_charge_e": -0.03, "segregation_energy_eV": 0.03}}], "lowest_form": {"segregation_energy_eV": {"r²SCAN": -0.43, "PBEsol": -0.38, "RPBE": -0.39}, "agreement": "The methods agree on the sign. In r²SCAN, PBEsol and RPBE the boundary binds the guest. They span 0.05 eV, or 12% of the largest."}, "cohesion": {"method": "The cell is parted at the weakest cut that was found for the clean boundary (others may be as weak) by 13 Å of vacuum, with a dipole correction, and relaxed. The change in the work of separation is the guest's energy on the faces less that in its lowest form at the boundary (Rice and Wang's measure), so a positive one strengthens it and a negative one embrittles it. This is ideal brittle parting, with no plasticity, and it matters only as far as the guest gathers there. r²SCAN relaxed 3 of the potential's forms on the faces.", "lab_check": "This sort passed its lab check, of the sign of a guest's effect on cohesion in metals. Most of those measurements are loose, and the size of the change is unchecked.", "with_the_guest_in_its_lowest_form_on_or_just_under_either_face": {"form": "added, 1.1 Å beyond the outermost plane of a face", "r²SCAN": {"guest_to_neighbours_A": {"Ir": [1.79, 1.79]}, "largest_move_of_the_host_A": 0.03, "guest_Bader_charge_e": -0.17, "change_in_work_function_eV": 0.05, "segregation_energy_eV": -1.89}, "change_in_work_of_separation_eV_per_guest": {"r²SCAN": -1.45, "PBEsol": -1.38, "RPBE": -1.32}, "at_this_coverage": {"r²SCAN": {"J_m2": -0.27, "percent_of_the_clean_work": -4.8}}, "agreement": "The methods agree on the sign. In r²SCAN, PBEsol and RPBE it lowers the work of separation of the boundary. They span 0.13 eV, or 9% of the largest."}, "with_the_guest_left_where_that_cut_finds_it": {"form": "added, 1.5 Å beyond the outermost plane of a face", "r²SCAN": {"guest_to_neighbours_A": {"Ir": [1.59]}, "largest_move_of_the_host_A": 0.03, "guest_Bader_charge_e": -0.08, "change_in_work_function_eV": 0.04, "segregation_energy_eV": -1.76}, "change_in_work_of_separation_eV_per_guest": {"r²SCAN": -1.33, "PBEsol": -1.22, "RPBE": -1.22}, "at_this_coverage": {"r²SCAN": {"J_m2": -0.25, "percent_of_the_clean_work": -4.4}}, "agreement": "The methods agree on the sign. In r²SCAN, PBEsol and RPBE it lowers the work of this parting, which isn't the easiest. They span 0.11 eV, or 8% of the largest."}}, "structure": {"about": "The lowest form at the boundary, relaxed in r²SCAN, in Å, from the guest outwards. The boundary is normal to z.", "cell": [[9.516, -4.509, 0.0], [0.0, 9.017, 0.0], [0.0, 0.0, 25.764]], "atoms": "H 0.00 0.00 0.00; Ir -0.69 1.62 0.00; Ir -0.69 -0.99 1.32; Ir -0.69 -0.99 -1.33; Ir 2.05 1.55 0.00; Ir 2.05 -0.95 -1.30; Ir 2.05 -0.95 1.30; Ir 0.68 1.10 2.36; Ir 0.68 1.11 -2.37; Ir 0.68 -2.98 0.00; Ir -2.05 1.10 2.36; Ir -2.05 1.10 -2.36; Ir -2.04 -2.98 0.00; Ir -3.40 1.54 0.00; Ir -3.40 -0.94 1.29; Ir -3.40 -0.94 -1.29; Ir 0.68 3.57 1.30; Ir 0.68 3.58 -1.30; Ir 0.68 -1.36 3.57; Ir 0.68 -1.36 -3.57; Ir -0.69 -3.42 -2.36; Ir -0.68 -3.42 2.36; Ir 3.40 1.10 2.34; Ir 3.39 1.10 -2.35; Ir -2.05 3.57 1.30; Ir -2.05 3.57 -1.30; Ir -2.05 -1.36 3.57; Ir -2.05 -1.36 -3.57; Ir 3.40 -2.97 0.00; Ir 2.04 -3.41 -2.35; Ir 2.04 -3.41 2.35; Ir -0.68 0.69 4.70; Ir -0.68 3.15 3.56; Ir -0.68 0.70 -4.70; Ir -0.68 3.15 -3.56; Ir 4.75 1.54 0.00; Ir 4.75 -0.94 -1.29; Ir 4.75 -0.94 1.29; Ir 3.40 -1.36 3.56; Ir 3.40 -1.36 -3.57; Ir 2.04 0.70 4.70; Ir 2.04 0.70 -4.70; Ir 2.04 3.15 3.56; Ir 2.04 3.15 -3.56; Ir -3.40 0.70 4.70; Ir -3.40 3.15 3.56; Ir -3.40 0.70 -4.70; Ir -3.40 3.15 -3.56; Ir 0.68 -3.81 4.70; Ir 0.68 -3.81 -4.70; Ir -0.68 -1.77 5.87; Ir -0.69 -1.77 -5.87; Ir 4.75 -3.41 -2.35; Ir 4.76 -3.41 2.34; Ir 2.04 -1.77 5.87; Ir 2.03 -1.77 -5.87; Ir 0.68 2.74 5.87; Ir 0.67 2.74 -5.87; Ir 3.40 -5.45 -1.29; Ir 3.40 -5.45 1.29; Ir 4.75 0.70 4.70; Ir 4.75 0.70 -4.70; Ir -2.04 2.74 5.87; Ir -2.04 2.74 -5.87; Ir 3.40 -3.81 4.70; Ir 3.40 -3.81 -4.70; Ir -3.41 5.61 2.34; Ir -3.41 5.61 -2.35; Ir -3.41 -1.77 5.87; Ir -3.41 -1.77 -5.88; Ir 0.68 0.28 7.02; Ir 0.68 0.28 -7.02; Ir -2.04 5.20 4.70; Ir -2.04 5.21 -4.70; Ir 3.39 2.74 5.87; Ir 3.39 2.74 -5.87; Ir -2.04 0.28 7.02; Ir -2.04 0.28 -7.02; Ir 4.76 -1.77 5.87; Ir 4.75 -1.77 -5.87; Ir 3.40 0.28 7.02; Ir 3.39 0.28 -7.02; Ir 4.75 -5.87 3.56; Ir 4.75 -5.87 -3.56; Ir 2.04 -4.23 7.02; Ir 2.04 -4.22 -7.02; Ir 0.68 -2.18 8.19; Ir 0.67 -2.18 -8.19; Ir -0.68 4.79 7.02; Ir -0.68 4.79 -7.02; Ir -0.68 2.33 8.19; Ir -0.69 2.33 -8.19; Ir -2.04 -2.18 8.19; Ir -2.05 -2.18 -8.19; Ir 2.04 2.33 8.19; Ir 2.03 2.33 -8.19; Ir 3.40 -2.18 8.19; Ir 3.39 -2.18 -8.19; Ir -3.40 4.79 7.02; Ir -3.40 4.79 -7.02; Ir -3.40 2.33 8.19; Ir -3.40 2.33 -8.19; Ir -0.68 -0.12 9.32; Ir -0.69 -0.12 -9.33; Ir 4.76 -4.23 7.02; Ir 4.75 -4.23 -7.02; Ir 2.04 -0.12 9.33; Ir 2.03 -0.12 -9.33; Ir -3.40 -0.12 9.33; Ir -3.41 -0.12 -9.33; Ir 0.68 -4.63 9.32; Ir 0.67 -4.63 -9.33; Ir 4.75 -0.12 9.33; Ir 4.75 -0.12 -9.33; Ir -2.04 4.38 9.33; Ir -2.05 4.39 -9.33; Ir 0.68 1.93 10.54; Ir 0.68 1.93 -10.54; Ir -0.68 -2.58 10.54; Ir -0.68 -2.58 -10.54; Ir -2.04 1.93 10.54; Ir -2.04 1.93 -10.54; Ir 3.39 -4.63 9.33; Ir 3.39 -4.63 -9.33; Ir 2.04 -2.58 10.54; Ir 2.04 -2.58 -10.54; Ir 3.40 1.93 10.54; Ir 3.40 1.93 -10.54; Ir -3.40 -2.58 10.54; Ir -3.40 -2.58 -10.54; Ir 4.75 -6.69 8.19; Ir 4.75 -6.69 -8.19; Ir 0.67 -0.54 11.59; Ir 0.67 -0.54 -11.59; Ir -2.04 -0.54 11.59; Ir -2.04 -0.54 -11.59; Ir 4.75 -2.58 10.54; Ir 4.76 -2.58 -10.54; Ir 3.39 -0.54 11.59; Ir 3.39 -0.54 -11.59; Ir -0.68 3.97 11.59; Ir -0.68 3.97 -11.59; Ir -3.40 3.97 11.59; Ir -3.40 3.97 -11.59; Ir 2.03 -5.05 11.59; Ir 2.03 -5.05 -11.59; Ir -0.68 1.49 12.88; Ir 2.03 1.49 12.88; Ir 0.67 -3.02 12.88; Ir -2.04 -3.02 12.88; Ir -3.40 1.49 12.88; Ir 4.75 -5.05 11.59; Ir 4.75 -5.05 -11.59; Ir 3.39 -3.02 12.88; Ir 4.75 1.49 12.88"}, "run_times": ["relaxations with the learned potential PET-MAD, which propose the guest's sites, 3 runs (108 to 154 atoms): 157 to 263 s each on 16 vCPUs (AMD EPYC).", "r²SCAN relaxation, 4 runs (108 to 109 atoms): 135 to 342 s each on 8 vCPUs (AMD EPYC).", "r²SCAN single point, with a search for lower electronic states, in the DFT code (108 atoms): 302 s on 16 vCPUs (AMD EPYC).", "r²SCAN single point, with a search for lower electronic states, in the DFT code, 5 runs (109 to 155 atoms): 42 to 72 s each on one H100.", "PBEsol stresses of the perfect crystal, for its lattice, in the DFT code (1 atoms): 5 s on 16 vCPUs (AMD EPYC).", "PBEsol single point, with a search for lower electronic states, in the DFT code, 5 runs (108 to 155 atoms): 21 to 47 s each on one H200.", "RPBE stresses of the perfect crystal, for its lattice, in the DFT code (1 atoms): 5 s on 16 vCPUs (AMD EPYC).", "RPBE single point, with a search for lower electronic states, in the DFT code, 2 runs (109 to 154 atoms): 26 to 51 s each on one H100.", "RPBE single point, with a search for lower electronic states, in the DFT code, 5 runs (108 to 155 atoms): 22 to 56 s each on one H200.", "r²SCAN relaxation, 6 runs (154 to 155 atoms): 12 to 20 s each on one H100.", "r²SCAN relaxation, 8 runs (154 to 155 atoms): 12 to 32 s each on one H200.", "r²SCAN single point, with a search for lower electronic states, in the DFT code, 7 runs (154 to 155 atoms): 66 to 114 s each on one H200.", "PBEsol single point, with a search for lower electronic states, in the DFT code, 2 runs (155 atoms): 47 to 53 s each on one H100."]}